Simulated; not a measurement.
{"series": "Al at the Σ5 (210)[001] symmetric tilt boundary of fcc metals", "what_changes": "the host", "about": "These values are gathered from the members' own records, and the series may have further members that aren't given here. A pair of members is compared in the methods that have both. The methods disagree on it if two put it in opposite orders, each by more than any stated margin, and it's otherwise too close to tell if one is within that margin. Signs are counted likewise. A percentage is null where the mean size is within the margin. Agreement between methods doesn't show that they're right.", "quantities": [{"quantity": "segregation energy, in eV: the guest's lowest form at the boundary less its lowest in the bulk, so negative where it's bound", "methods_and_checks": ["r²SCAN relaxations, from a learned potential's search, with the other methods as single points on those structures, scaled to their own lattices. They're at 0 K, with one guest in a small periodic cell. In our tests on 14 cases in metals, twice the area moved the lowest segregation energy by 0.04 eV on average (6% of the mean size, and at most 0.20 eV), and the change in the work of separation by 0.05 eV on average (5% of the mean size, and at most 0.39 eV). Harder searches on other potentials found a form over 0.05 eV lower, in the bulk or at the boundary, in none of 40 random cases, and on the faces in 1 of 40. This sort missed its lab check, of segregation energies in metals. Differences between guests' enthalpies in one metal were off by 0.43 eV, or 139% of their measured size. The median of three of our higher-energy boundaries stood for a polycrystal. Ours is the lowest site's energy at 0 K, while a measurement is made hot, and averages over many sites."], "members": [{"member": "Cu", "r²SCAN": -0.16, "PBEsol": -0.2, "RPBE": -0.09}, {"member": "Rh", "r²SCAN": -0.28, "PBEsol": -0.35, "RPBE": -0.28}, {"member": "Ir", "r²SCAN": -0.41, "PBEsol": -0.46, "RPBE": -0.39}], "agreement": {"margin": 0.05, "all methods": {"on_each_member's_sign": {"agree": 3, "disagree": 0}, "on_each_pair's_order": {"agree": 3, "disagree": 0}}, "PBEsol against r²SCAN": {"on_each_member's_sign": {"agree": 3, "disagree": 0}, "on_each_pair's_order": {"agree": 3, "disagree": 0}, "mean_difference": -0.0533, "mean_absolute_difference_as_percent_of_the_mean_size": 18.8, "mean_absolute_difference_in_changes_between_members_as_percent_of_their_mean_size": 12.0}, "RPBE against r²SCAN": {"on_each_member's_sign": {"agree": 3, "disagree": 0}, "on_each_pair's_order": {"agree": 3, "disagree": 0}, "mean_difference": 0.03, "mean_absolute_difference_as_percent_of_the_mean_size": 10.6, "mean_absolute_difference_in_changes_between_members_as_percent_of_their_mean_size": 28.0}}}, {"quantity": "change in the ideal work of separation, in eV for each guest, when the boundary is parted into two free faces, with the guest in its lowest form on or just under either face", "methods_and_checks": ["r²SCAN relaxations, from a learned potential's search, with the other methods as single points on those structures, scaled to their own lattices. They're at 0 K, with one guest in a small periodic cell. In our tests on 14 cases in metals, twice the area moved the lowest segregation energy by 0.04 eV on average (6% of the mean size, and at most 0.20 eV), and the change in the work of separation by 0.05 eV on average (5% of the mean size, and at most 0.39 eV). Harder searches on other potentials found a form over 0.05 eV lower, in the bulk or at the boundary, in none of 40 random cases, and on the faces in 1 of 40. This sort passed its lab check, of the sign of a guest's effect on cohesion in metals. Most of those measurements are loose, and the size of the change is unchecked."], "members": [{"member": "Cu", "r²SCAN": 0.06, "PBEsol": 0.07, "RPBE": 0.11}, {"member": "Rh", "note": "In r²SCAN, on the faces, the cell without the guest is magnetic, which may be an artefact.", "r²SCAN": -0.11, "PBEsol": -0.2, "RPBE": 0.02}, {"member": "Ir", "note": "So its faces are metastable, and the value of a guest that disturbs them is unsure by up to about 0.5 eV.", "r²SCAN": -0.57, "PBEsol": -0.69, "RPBE": -0.42}], "agreement": {"margin": 0.05, "all methods": {"on_each_member's_sign": {"agree": 2, "disagree": 0, "too_close_to_tell": 1}, "on_each_pair's_order": {"agree": 3, "disagree": 0}}, "PBEsol against r²SCAN": {"on_each_member's_sign": {"agree": 3, "disagree": 0}, "on_each_pair's_order": {"agree": 3, "disagree": 0}, "mean_difference": -0.0667, "mean_absolute_difference_as_percent_of_the_mean_size": 29.7, "mean_absolute_difference_in_changes_between_members_as_percent_of_their_mean_size": 20.6}, "RPBE against r²SCAN": {"on_each_member's_sign": {"agree": 2, "disagree": 0, "too_close_to_tell": 1}, "on_each_pair's_order": {"agree": 3, "disagree": 0}, "mean_difference": 0.11, "mean_absolute_difference_as_percent_of_the_mean_size": 44.6, "mean_absolute_difference_in_changes_between_members_as_percent_of_their_mean_size": 15.9}}}]}